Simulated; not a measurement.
{"formula": "Ra2IBrF2", "space_group": "P4mm", "property": "Bader charges", "method": {"name": "r²SCAN+rVV10, with Bader's analysis of the density", "program": "our DFT code", "known_error": "In our tests on over 100 crystals, our DFT code's and VASP's mean charges of an element differed by 0.01 e in the median, and by about 0.3 e at most, in perchlorates, where our DFT code's match a calculation with all the electrons."}, "notes": ["A Bader charge is not an oxidation state: in a salt it's usually smaller, and in an alloy it also counts how the atoms share the space.", "Our own script averages the atoms' charges, and gives any maximum of the density on a bond between two like atoms of a non-metal or metalloid to those atoms.", "The values leave out spin–orbit coupling.", "The remaining notes are on the crystal's structure and ground state.", "Nearly all the compounds of Ra from which the hull is built are copies of like elements' compounds, so a missing competing phase is likelier than usual.", "The gap of a halide in r²SCAN+rVV10 is typically 25 to 35% too narrow, by our tests.", "With spin–orbit coupling a gap in r²SCAN+rVV10 is usually too narrow, so it needn't be nearer the real one than the gap without."], "structure": {"cell": {"a": 4.715, "c": 7.822}, "sites": [["Ra", "1a", 0, 0, 0], ["Ra", "1b", 0.5, 0.5, 0.3593], ["I", "1a", 0, 0, 0.5402], ["Br", "1b", 0.5, 0.5, 0.852], ["F", "2c", 0.5, 0, 0.183]], "relaxed_in": "r²SCAN+rVV10", "starting_structure": "a guess, made by putting other elements into another crystal's structure, with its cell estimated from like compounds, by learned potentials and a fit to DFT's volumes"}, "values": {"mean_charges_e": {"Ra": 1.66, "I": -0.75, "Br": -0.81, "F": -0.88}, "mean_basin_volumes_Å3": {"Ra": 28.8, "I": 47.0, "Br": 39.5, "F": 14.9}}, "ground_state": {"method": "r²SCAN+rVV10", "program": "our DFT code", "energy_above_hull_meV_per_atom": 11, "magnetic_order": "none"}, "run_times": {"this_property": ["Our DFT code, r²SCAN+rVV10 single point with Bader charges (6 atoms, 216 k-points): 15 s on 4 vCPUs (AMD EPYC)."]}}